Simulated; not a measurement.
{"what": "One Ar atom of 25 eV hits α-cristobalite SiO₂(101) with 2.4 OSiMe₃ and 2.4 OH per nm², along the normal, as an ion from a plasma would", "aimed_at": "point 1 of an evenly scattered sequence", "series": "Other records change one of the energy, the projectile, the angle, the aim and the surface.", "method": "Born–Oppenheimer dynamics on r²SCAN forces from plane-wave PAW DFT in VASP, at a cutoff of 400 eV, with the PAW files O_GW_new, Si_GW, H_GW, C_GW_new and Ar_GW, the Γ point, Gaussian smearing of 0.08 eV and no dipole correction. Our script moved the atoms by velocity Verlet, with a varying time step. The slab was relaxed in r²SCAN, to forces of 0.03 eV/Å, and starts at rest, with no thermal or zero-point motion. The Ar arrives as a neutral atom with 25 eV far from the surface, and stands for an ion that has been neutralised on its way in. The atoms at the slab's back are on weak springs, with friction and a mass of at least 16 daltons, so that they take up the shock as a deep solid would. Atoms over 5.1 Å to the side of the first contact have a weaker friction, which takes up what would have spread sideways, unless the projectile has touched them or they're off their sites. Spin-polarised states are tried as atoms come loose. They're also tried every 70 steps while a bond is broken. If a trial's state is lower, and the atom or group that gains the moment is loose, that gets the difference back as motion, having been pulled back by too high a state. Otherwise the difference is lost. Whatever comes clear of the slab is taken out of the cell, and its energy is corrected for the rest of its way by calculating it and the slab apart. The run ends 60 fs after the last atom had 1 eV or was on its way out, or at a limit of time or steps. It goes on for up to 510 fs after the hardest collision while a halogen, or a projectile heavier than He, is driven in and most of the energy is potential, since it may then rebound. If a bond has changed, an atom other than H is over 2 Å from its place, or the slab has gained or lost an atom, it's then relaxed with its back held, which is a sudden quench.", "surface": "The slab was cut from the bulk crystal, with two sheets of tetrahedra. Its lowest layers are held at the bulk's places, and their cut bonds are capped with H. Its top was annealed with the learned potential PET-MAD-S 1.6, and r²SCAN+rVV10 then chose among several forms. SiMe₃ took the place of H in half of the silanols. The groups are crowded, and this is one of several ways to place them. The cell is Si₃₆C₁₂O₆₄H₄₈, over 163 Å², and 12.1 Å thick. Here only 40 atoms count as its back, and the rest are free.", "known_errors": "This is one trajectory, and no yield or mean. The first collision changes smoothly with the aim and the energy, but what leaves and what damage stays can change wholly with a shift of a few tenths of an Å, as a real surface's vibrations would bring. The surface is undamaged, where one under a plasma is soon disordered. The electrons stay in their ground state, so an ion's neutralisation energy and any heating of the electrons are left out. Along the part of its path that lies no more than 1 Å outside the slab, Lindhard and Scharff's formula puts the projectile's loss to them at 2.4 eV (10% of its energy), which is only a rough guide for so slow an atom, and ignores the slab's gap, which should lessen it. The usual cells' sizes and frictions were tested with the learned potential NEP89 and a ZBL repulsion, on 780 impacts of Ar at 25 to 75 eV on 13 surfaces, against cells of about 800 to 1,500 atoms, which for the amorphous ones were wider but no deeper. The projectile's fate was the same in 97%, and the energy that it kept differed by a mean 0.4% of the impact's. Where either cell lost an atom off its top, both lost as many in about 70%. The counts of broken bonds differed by 28% of their mean. This sort of impact hasn't been checked against measurements.", "doubts": ["Some of these results are doubtful; see the notes after them."], "depths": "Depths count down from the host's top, which is the highest atom of its own elements in the slab at rest, outside any loose molecule, and are negative above that. Bonds are judged by distance.", "first_atoms_near_the_line_of_flight_in_r²SCAN": [{"atom": "H", "depth_Å": -0.44, "off_the_line_by_Å": 1.79, "bonded_to": "1 C", "its_shortest_bond_Å": 1.1, "Bader_charge_e": -0.04}, {"atom": "H", "depth_Å": 0.13, "off_the_line_by_Å": 1.19, "bonded_to": "1 C", "its_shortest_bond_Å": 1.1, "Bader_charge_e": 0.04}, {"atom": "O", "depth_Å": 3.15, "off_the_line_by_Å": 1.55, "bonded_to": "2 Si", "its_shortest_bond_Å": 1.61, "Bader_charge_e": -1.61}, {"atom": "Si", "depth_Å": 4.14, "off_the_line_by_Å": 0.68, "bonded_to": "4 O", "its_shortest_bond_Å": 1.61, "Bader_charge_e": 3.23}], "outcome_in_r²SCAN": "The Ar is reflected, and keeps 1.12 eV (4.5% of its energy). Nothing else leaves within 445 fs. Once relaxed, atoms of the slab that have moved by over 1 Å: 2 Si, 9 C and 29 H (the deepest began 1.2 Å beneath the host's top), of which 9 took a like atom's place (8 with no change of bonds, as when a group turns). The furthest move is 5.49 Å. Bonds between its remaining atoms that are broken: none. New ones: none.", "the_trajectory_in_r²SCAN": {"fs": 445, "steps": 305, "the_projectile's_greatest_depth_Å": 2.99, "its_closest_approaches_Å": {"C": 2.45, "H": 1.82, "O": 1.84, "Si": 1.71}, "what_came_clear": [{"what": "Ar", "through": "the top", "clear_after_fs": 385, "kinetic_energy_far_away_eV": 1.12, "degrees_from_the_normal": 5, "turned_by_degrees": 175, "cost_of_the_rest_of_its_way_when_taken_out_eV": 0.01}], "greatest_kinetic_energy_of_one_of_the_slab's_atoms_eV": {"Si": {"in_the_trajectory": 1.36, "from_a_head-on_collision_of_two_free_atoms": 24.24}, "O": {"in_the_trajectory": 5.06, "from_a_head-on_collision_of_two_free_atoms": 20.42}, "H": {"in_the_trajectory": 0.61, "from_a_head-on_collision_of_two_free_atoms": 2.4}, "C": {"in_the_trajectory": 0.93, "from_a_head-on_collision_of_two_free_atoms": 17.77}}, "where_the_energy_is_at_the_end_eV": {"the_motion_of_all_that_left": 1.12, "the_motion_of_all_that_stayed": 5.08, "potential_energy": 5.66, "taken_up_by_friction": 14.24, "lost_by_the_total's_error": -1.11}, "some_steps": {"columns": ["fs", "the projectile's depth, Å", "its kinetic energy, eV", "its nearest atom, Å", "the slab's kinetic energy, eV", "the potential energy, eV"], "rows": [[1.2, -3.04, 25.02, "H 3.00", 0.0, -0.02], [7.1, -2.39, 24.91, "H 2.64", 0.0, 0.08], [13.0, -1.74, 24.37, "H 2.23", 0.01, 0.59], [19.0, -1.11, 22.88, "H 1.87", 0.22, 1.86], [25.1, -0.47, 21.05, "H 1.86", 1.1, 2.8], [31.5, 0.16, 20.24, "H 2.11", 2.01, 2.67], [38.1, 0.8, 20.15, "H 2.31", 2.24, 2.51], [44.5, 1.43, 19.6, "H 2.44", 2.35, 2.93], [61.5, 2.79, 4.5, "Si 1.72", 6.47, 13.89], [83.7, 2.9, 1.29, "Si 2.14", 8.27, 15.12], [158.7, 1.22, 1.06, "H 2.14", 6.45, 13.85], [259.2, -0.6, 0.96, "H 2.34", 7.02, 9.31], [368.7, -3.06, 1.13, "H 2.90", 6.45, 6.04], [409.2, null, null, null, 5.02, 6.57]]}}, "the_hardest_collision": {"about": "The step with the greatest force on the projectile, before anything had left. Its potential energy counts from the slab at rest and the projectile far away, and is a single point in each method on r²SCAN's structures.", "fs": 61.5, "depth_Å": 2.79, "nearest_atom": "Si", "distance_Å": 1.72, "r²SCAN_force_eV_per_Å": 25.9, "the_projectile's_kinetic_energy_eV": 4.5, "potential_energy_eV": {"r²SCAN": 13.89, "r²SCAN+rVV10": 13.65, "PBEsol": 13.03, "RPBE": 14.63, "HSE06": 13.93}, "the_methods'_spread": "1.60 eV, which is 6% of the impact's energy", "potential_energy_in_tests_eV": {"r²SCAN with a cutoff of 600 eV": 13.78}}, "afterwards": {"about": "The slab was relaxed in r²SCAN to forces of 0.06 eV/Å, which can leave a few tenths of an eV of strain. The lasting energy is that of this slab, and of each atom or group that was taken out, relaxed and at rest, over the untouched slab's and the free projectile's. The other methods' are single points on r²SCAN's structures.", "lasting_energy_eV (negative is downhill)": {"r²SCAN": 0.28, "r²SCAN+rVV10": 0.25, "PBEsol": 0.28, "RPBE": 0.42}, "methods_on_its_sign": "they agree", "starting_places_with_no_like_atom_within_1_Å": "2 Si, 8 C and 21 H", "the_furthest_moves_of_over_1_Å": ["H from 0.40 2.09 -0.43 to 4.27 5.69 1.01", "H from 2.01 1.67 0.21 to 2.96 5.43 2.16", "H from 0.09 -4.18 2.15 to -1.67 -7.03 -0.60", "H from 3.47 -3.64 -0.55 to 0.62 -4.72 2.23", "H from 3.81 4.14 1.27 to 2.88 7.33 -1.02", "H from -3.13 -3.50 1.15 to -1.71 0.01 1.78", "C from 1.19 2.39 0.27 to 3.41 5.06 1.22", "H from 0.75 2.31 1.28 to 3.75 4.04 1.40", "H from 2.45 4.72 2.24 to 1.94 7.61 0.44", "H from 0.60 -1.68 0.44 to -1.89 -3.91 0.86"]}, "starting_structure": {"about": "36 atoms at and beneath the first contact, relaxed in r²SCAN. All places are in Cartesian Å, with x and y from the aim, and z from the host's top. The line of flight crosses x = y = 0 at z = 4.24.", "cell": [[12.857, 0.0, 0.0], [-2.052, 12.692, 0.0], [0.0, 0.0, 26.1]], "r²SCAN_gap_on_these_k-points_eV": 5.93, "atoms": ["H -3.00 -2.13 2.27", "H 0.09 -4.18 2.15", "H -1.59 -2.63 1.32", "C -2.68 -2.51 1.29", "H 0.75 2.31 1.28", "H -3.13 -3.50 1.15", "H 3.05 -3.36 1.14", "H -2.31 0.74 1.05", "H -4.49 1.61 0.91", "H 4.11 1.65 0.85", "H 0.60 -1.68 0.44", "C 1.19 2.39 0.27", "H -0.78 4.51 0.26", "H 2.01 1.67 0.21", "C -2.25 0.26 0.06", "Si 1.65 4.17 0.00", "Si -3.25 -1.31 -0.01", "Si 1.06 -4.04 -0.12", "H -1.19 0.03 -0.13", "H 0.40 2.09 -0.43", "C 0.55 -2.29 -0.47", "H -2.57 1.00 -0.68", "H -0.47 -2.23 -0.86", "H 1.22 -1.82 -1.21", "O -3.00 -1.98 -1.52", "H 2.00 1.58 -2.03", "O -1.51 3.80 -2.15", "O 2.44 0.72 -2.16", "Si -2.78 -1.49 -3.04", "O -1.42 -0.62 -3.15", "O -0.56 1.85 -3.55", "O 3.22 -1.31 -3.56", "Si 2.42 0.09 -3.66", "Si -1.37 3.24 -3.67", "Si -0.59 0.34 -4.14", "O 0.93 -0.20 -4.21"]}, "notes_on_the_results": {"doubts": ["The total energy rose by up to 1.11 eV (4% of the impact's energy)."]}, "run_times": ["r²SCAN relaxation in VASP (160 atoms): 3,285 s on 32 vCPUs (AMD EPYC).", "single points of a free atom or molecule in VASP, in several spin states (r²SCAN), 2 runs (1 atoms): 32 to 34 s each on 16 vCPUs (AMD EPYC, Intel Xeon).", "a leg of a r²SCAN trajectory in VASP, 3 runs (161 atoms): 2,681 to 7,389 s each on 32 vCPUs (AMD EPYC).", "r²SCAN relaxation in VASP, after an impact, 2 runs (160 atoms): 500 to 4,033 s each on 32 vCPUs (AMD EPYC).", "single points in VASP (r²SCAN, r²SCAN+rVV10, PBEsol, RPBE), 3 runs (160 to 161 atoms): 258 to 300 s each on 32 vCPUs (AMD EPYC, Intel Xeon).", "single points of a free atom or molecule in VASP, in several spin states (r²SCAN, r²SCAN+rVV10, PBEsol, RPBE) (1 atoms): 54 s on 16 vCPUs (AMD EPYC).", "r²SCAN single point in VASP, with Bader's charges by critic2 (160 atoms): 438 s on 32 vCPUs (AMD EPYC).", "single points in VASP (r²SCAN, HSE06), 2 runs (160 to 161 atoms): 1,022 to 1,033 s each on 32 vCPUs (AMD EPYC).", "single points of a free atom or molecule in VASP, in several spin states (r²SCAN, HSE06) (1 atoms): 52 s on 16 vCPUs (AMD EPYC).", "single point in VASP (r²SCAN), 2 runs (160 to 161 atoms): 603 to 656 s each on 32 vCPUs (AMD EPYC)."]}